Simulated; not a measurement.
{"property": "migration barrier, by several methods", "host": "LaAlO3", "host_structure": "rhombohedral", "defect": "vacancy of La", "charge": -3, "unpaired_electrons": 0, "definition": "One hop of an atom of La into the fully charged vacancy, over the shortest distance between two sites of that element (in r²SCAN's perfect crystal, 3.79 Å), counted from the lower of its two ends. It had one elastic band, and no other path or form was sought, so it needn't be the barrier to long-range diffusion. That charge needn't be the stable one. This hop runs at 55° to the c axis, which lies along z.", "in_every_method": "The structures are r²SCAN's, in fixed supercells on the host's r²SCAN lattice, and the other methods' values are at those. A method shares the doubts of those that it builds on. There is no zero-point, thermal or spin–orbit term, and the two functionals have no added dispersion term. The supercells have no spin polarisation. A charged cell has a uniform background, and no correction, which would nearly cancel in a barrier.", "check_against_measurements": "The measured barriers were in cubic halides, LiH, MgO and SrTiO₃, and all but one were under 1 eV, so they say little of other oxides, nitrides or higher charges, whose errors may be several times as large.", "methods": [{"method": "r²SCAN", "program": "dft", "how": "Plane-wave PAW DFT at 520 eV, in 270 sites. The structures were relaxed with Γ alone, and the value is from single points with one mean-value k-point.", "known_error": "It missed 18 measured barriers of vacancies in simple salts and oxides by 0.10 eV on average (at worst 0.34 too low).", "doubts": ["Some of these results are doubtful; see the notes after them."], "barrier_eV": 4.74, "energies_of_the_band's_images_as_relaxed_eV": [0.0, 0.11, 2.21, 4.73, 2.27, 0.15, 0.0], "notes_on_the_results": {"doubts": ["In 80 sites r²SCAN's value is 5.07 eV, so it may not be converged with the cell's size."]}}, {"method": "HSE06", "program": "dft", "how": "r²SCAN's value, plus the change from r²SCAN to HSE06 in self-consistent single points, in 80 sites at 520 eV with 2×2×2 k-points.", "known_error": "It missed 18 measured barriers of vacancies in simple salts and oxides by 0.12 eV on average (at worst 0.38 too low).", "doubts": ["Some of these results are doubtful; see the notes after them."], "barrier_eV": 4.53, "notes_on_the_results": {"doubts": ["r²SCAN's value in the smaller cell, where this and the later corrections are taken, differs from the larger cell's by 0.32 eV."]}}, {"method": "RPA+ on r²SCAN's orbitals", "program": "dft", "how": "r²SCAN's value, plus the change from r²SCAN to exact exchange with random-phase correlation and a local short-range correction, evaluated once on r²SCAN's orbitals. That is for the whole cell of 80 sites at 500 eV, without the cores' correlation, at the one k-point (½, ½, 0).", "known_error": "It missed 18 measured barriers of vacancies in simple salts and oxides by 0.09 eV on average (at worst 0.33 too low). Another k-point moved its change by up to 0.24 eV in a test with a small gap, and by 0.03 or less in four others.", "barrier_eV": 5.25, "each_run_with_its_scf": ["10.1 minutes on 32 vCPUs, with 18 GiB", "11.9 minutes on 32 vCPUs, with 19 GiB"]}, {"method": "RPA+ on HSE06's orbitals", "program": "dft", "how": "HSE06's value, plus the change from HSE06 to exact exchange with random-phase correlation and a local short-range correction, evaluated once on HSE06's orbitals. That is for the whole cell of 80 sites at 500 eV, without the cores' correlation, at the one k-point (½, ½, 0).", "known_error": "It missed 18 measured barriers of vacancies in simple salts and oxides by 0.09 eV on average (at worst 0.34 too low). Other k-points moved its change by up to 0.05 eV in five hops in Si and Ge.", "barrier_eV": 5.22, "each_run_with_its_scf": ["14.5 minutes on 32 vCPUs, with 27 GiB", "13.0 minutes on 32 vCPUs, with 27 GiB"]}, {"method": "CCSD(T) embedded in RPA+", "program": "dft", "how": "The value in RPA+ on HSE06's orbitals, plus the change when coupled cluster with singles, doubles and perturbative triples replaces it for 72 electrons on and around 1 La and 8 O, in the same cell and at the same k-point. It keeps about 8 to 11 virtual natural orbitals for each occupied one, with an MP2 correction for more. The rest of the crystal stays in RPA+.", "known_error": "It missed 18 measured barriers of vacancies in simple salts and oxides by 0.09 eV on average (at worst 0.34 too low). A larger region or more virtual orbitals moved it by up to 0.03 eV in five simple closed-shell hops.", "barrier_eV": 5.18, "each_run_with_its_scf_and_rpa": ["55.8 minutes on 32 vCPUs, with 39 GiB", "59.4 minutes on 32 vCPUs, with 38 GiB"]}], "warnings_in_those_runs": {"correlation_precision": "With these settings, the correlated method runs partly below double precision."}, "structures": {"about": "r²SCAN's places in the smaller cell, in Å, of the atoms near the change, at the minimum and then at the saddle, where like atoms are paired by nearness. A star marks CCSD(T)'s region.", "unit_cell_ang": [[2.684, 1.55, 4.37], [-2.684, 1.55, 4.37], [0.0, -3.099, 4.37]], "supercell_ang": [[5.368, 3.099, 8.74], [-5.368, 3.099, 8.74], [0.0, -6.198, 8.74]], "atoms": ["La* 0.00 0.00 0.00 → 0.00 1.46 1.03", "O* 1.32 0.54 1.99 → 1.56 0.44 2.20", "O* -1.31 2.25 -0.02 → -1.55 2.48 -0.14", "O* -1.47 0.57 2.20 → -1.57 0.56 2.31", "O* 1.47 2.25 -0.20 → 1.58 2.36 -0.25", "O* -2.59 -0.05 -0.14 → -2.63 0.01 -0.12", "O* -0.10 1.40 -2.18 → -0.12 1.48 -2.19", "O* 1.23 -0.92 -2.14 → 1.38 -0.86 -2.28", "O* -1.22 -2.35 -0.16 → -1.37 -2.47 -0.06", "O 1.45 -2.35 0.12 → 1.42 -2.34 0.08", "O -0.10 -1.70 2.21 → -0.13 -1.72 2.30", "O 2.80 -0.03 -0.14 → 2.90 0.01 -0.14", "Al 0.00 -0.04 3.20 → 0.00 -0.21 3.39", "Al 0.00 3.01 -1.10 → 0.00 3.13 -1.32", "Al -2.64 1.49 1.04 → -2.89 1.46 1.03", "Al 2.65 1.48 1.05 → 2.90 1.47 1.03", "O -1.45 -0.93 -2.43 → -1.39 -0.99 -2.39", "O 0.09 1.44 4.33 → 0.12 1.45 4.25", "O 2.71 2.96 2.19 → 2.64 2.92 2.19"]}, "run_times": ["r²SCAN relaxation of the crystal, in the DFT code (10 atoms): 11 s on 16 vCPUs (AMD EPYC).", "r²SCAN relaxation, in the DFT code, 4 runs (79 to 269 atoms): 31 to 77 s each on 16 vCPUs (AMD EPYC).", "r²SCAN elastic band, in the DFT code, 2 runs (79 to 269 atoms): 50 to 252 s each on 32 vCPUs (AMD EPYC).", "r²SCAN single point, in the DFT code, 4 runs (79 to 269 atoms): 17 to 76 s each on 16 vCPUs (AMD EPYC).", "HSE06 single point, in the DFT code, 2 runs (79 atoms): 76 to 86 s each on 16 vCPUs (AMD EPYC).", "RPA+ single point on r²SCAN's orbitals, in the DFT code, 2 runs (79 atoms): 606 to 714 s each on 32 vCPUs (AMD EPYC).", "RPA+ single point on HSE06's orbitals, in the DFT code, 2 runs (79 atoms): 781 to 870 s each on 32 vCPUs (AMD EPYC).", "CCSD(T) within RPA+ single point on HSE06's orbitals, in the DFT code, 2 runs (79 atoms): 3,351 to 3,567 s each on 32 vCPUs (AMD EPYC)."]}